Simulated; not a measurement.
{"formula": "Ag3Sb3O6(PO4)2", "space_group": "P2_1/c", "property": "effective masses", "method": {"name": "r²SCAN without spin–orbit coupling or phonons, as the bare bands' conductivity masses, averaged over each edge's carriers at 300 K", "program": "The DFT code and BoltzTraP2 26.3.1"}, "notes": ["A carrier's mass is the harmonic mean over directions.", "The distance to the next band is the least at one k-point, among the states within 0.1 eV of the edge.", "Spin–orbit coupling on its heavy atoms can change the masses markedly.", "Coordinates of k are in the reciprocal axes of the conventional cell.", "The remaining notes are on the crystal's structure and ground state.", "r²SCAN puts Cu's and Ag's filled d levels too high, so such a compound's gap is typically 0.8 to 1.5 eV too narrow, and can close."], "caution": "Some of these results are doubtful; see the notes after them.", "values": {"electron_mass_mₑ": 0.36, "electron_masses_by_direction_mₑ": {"along b": 0.34, "at 7° from c": 0.35, "at 7° from the normal to the bc plane": 0.41}, "electron_density_of_states_mass_mₑ": 0.36, "effective_density_of_conduction_states_at_300_K_per_cm3": 5.4e+18, "conduction_bottom_at": "Γ", "distance_to_the_next_conduction_band_eV": 1.38, "hole_mass_mₑ": 13, "hole_masses_by_direction_mₑ": {"at 6° from [10−1]": 9.9, "along b": 15, "at 28° from the normal to the bc plane": 16}, "hole_density_of_states_mass_mₑ": 12, "effective_density_of_valence_states_at_300_K_per_cm3": 1.1e+21, "valence_top_at": "near k = (0.5, 0.35, −0.03)", "distance_to_the_next_valence_band_eV": 0.0}, "structure": {"cell": {"a": 6.328, "b": 7.31, "c": 12.485, "beta": 108.57}, "sites": [["Ag", "2a", 0, 0, 0], ["Ag", "4e", 0.4526, 0.2016, 0.0584], ["Sb", "2c", 0, 0, 0.5], ["Sb", "4e", 0.0248, 0.2361, 0.2531], ["P", "4e", 0.418, 0.7249, 0.1668], ["O", "4e", 0.0371, 0.705, 0.9063], ["O", "4e", 0.072, 0.0104, 0.8021], ["O", "4e", 0.1182, 0.1759, 0.416], ["O", "4e", 0.2995, 0.7305, 0.7558], ["O", "4e", 0.3163, 0.5436, 0.1048], ["O", "4e", 0.3403, 0.1821, 0.26], ["O", "4e", 0.3986, 0.6201, 0.5854]], "relaxed_in": "r²SCAN", "starting_structure": "a guess, made by putting other elements into another crystal's structure, and relaxing or resizing it with learned potentials"}, "ground_state": {"method": "r²SCAN", "program": "dft", "energy_above_hull_meV_per_atom": 0, "magnetic_order": "none"}, "notes_on_the_results": {"notes": ["The gap of these bands, 1.19 eV, is well under HSE06's with spin–orbit coupling, 2.33, so their edges may be other states than the real ones, or have other shapes."], "on_the_method": {"known_error": "We have no test on bands as narrow as its holes', whose masses depend strongly on the functional, and whose real carriers often hop as small polarons."}}, "run_times": {"this_property": ["r²SCAN single point with band energies, 7 runs (44 atoms, 24 k-points): from 13 s (bands at 1 k-point) to 3.1 min (bands at 320 k-points) on 16 vCPUs (AMD EPYC), summing to 8.8 min.", "BoltzTraP2, band interpolation and Boltzmann transport (44 atoms, 13 bands, 458 irreducible k-points): 19 s on 4 vCPUs (AMD EPYC).", "Together these used 2.4 vCPU-hours."]}}